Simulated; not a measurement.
{"subject": "Diffusion of P along the coincidence interface of Ir(111) with N-terminated TiN(111)", "series": ["Solutes and the host's own atoms diffusing along the coincidence interface of Ir(111) with N-terminated TiN(111), in which the moving element changes", "Diffusion of P along interfaces of Ir (fcc), in which the liner or cap changes"], "method": "Plane-wave PAW r²SCAN, at a cutoff of 570 eV, with no spin–orbit coupling, zero-point energy, tunnelling or entropy. The periodic cell has 184 sites and one defect, 10.9 Å from its images. Its size is fixed, as are the atoms at its second interface, 12.8 Å away through the Ir and 9.0 Å on the other side. The perfect crystal's cell has 108 sites, and meshes that are about as dense. A learned potential proposed the defect's forms and the hops between them, some of several atoms at once, from 4.5 Å into the Ir, where heights are negative, to 1.0 Å beyond the interface. The guest wasn't tried on the sites of the TiN or inside that, where it may lie lower. An optimiser of ours then relaxed on r²SCAN's forces the forms that might be lowest, and the forms and saddles of the lowest routes, aiming at 0.03 eV/Å, on 4 k-points and with a Gaussian smearing of 0.25 eV. Those runs had no spin. It passed by those of the host's hops that the potential, corrected by the case's DFT results, put about 0.3 eV or more under their route's top. For some lesser hop it found only a path that stays under the route's top, and no saddle. Hops in which atoms pass from site to site in a ring round the cell were left out. Each relaxed hop was traced from end to end, in steps that move no atom by more than about 1 Å, so a short one may have no points but its ends and its top. No frequencies were calculated. Each energy is a single point on 25 k-points, with a search for lower electronic states, extrapolated from a smearing of 0.15 eV. There the program solves a few k-points and interpolates to the rest, and the search's trials take a coarser mesh. The other methods are such single points on r²SCAN's deciding structures, on 25 k-points, scaled to their own volume of Ir: PBEsol (480 eV, lengths × 0.9959) and RPBE (480 eV, lengths × 1.011). Lengths, charges and moments are r²SCAN's. A route is a chain of hops that carries P on without end, at least partly along the named direction, and its migration barrier is its highest point over that defect's lowest form. A guest and its vacancy or extra atom travel together, within about half the cell's width, so routes on which they part are left out. Each activation energy counts from the lowest state in its own cell, so where the interface binds the mover it can have a higher one than the crystal and still carry more. An activation energy adds the cost of forming that defect from the lowest state of P in the same cell, with the host's atoms taken from or given to the perfect crystal.", "known_errors": "In random cases without a gap, a second search, twice as hard and on another potential, changed the easiest direction's value by 0.03 eV on average (2% of the mean value), and by over 0.1 eV in 4 of 32, and the other direction's by 0.02 eV on average (1% of the mean value), and by over 0.1 eV in 3 of 32. In tests, mostly of metals' grain boundaries, a new search in a cell of about twice the area changed the easiest direction's value by 0.15 eV on average (8% of the mean value), and by over 0.1 eV in 7 of 12, and the other direction's by 0.13 eV on average (6% of the mean value), and by over 0.1 eV in 3 of 11. One ordered boundary or interface at 0 K isn't a real one, which is more disordered and has many routes.", "lab_check": "This sort missed its lab check, of activation energies along wires' interfaces. Differences between liners or caps were off by 0.39 eV, or 128% of their measured size. Real liners and caps are often amorphous, and ours are crystals.", "clean_interface": {"method": "r²SCAN", "surface_cells_of_wire_and_partner": [16, 13], "angle_between_their_shortest_lattice_vectors_deg": 13.9, "wire_strain_percent": 0, "partner_principal_strains_percent": [0.8, 0.8], "wire_thickness_A": 12.8, "partner_thickness_A": 8.9, "wire_atoms_in_a_full_layer": 16, "wire_atoms_added_at_the_interface": -3, "wires_outer_layers": [{"atoms": 13, "spacing_from_the_partners_first_layer_A": 1.87}], "pairs_across_the_interface": {"Ir-N": {"shortest_A": 1.98, "within_2.54_A": {"pairs_per_nm2": 12.7, "mean_A": 2.0}}, "Ir-Ti": {"shortest_A": 2.95, "within_3.61_A": {"pairs_per_nm2": 29.3, "mean_A": 3.27}}}, "work_of_separation_J_m2": 2.52, "parted_face": "The faces keep the interface's own arrangement or number of atoms, so they aren't both perfect.", "work_of_adhesion_against_a_perfect_face_J_m2": 1.86, "work_of_parting_one_layer_within_the_wire_J_m2": 4.74, "found_by": "learned potentials' searches over translations and the number of the wire's atoms, with the lowest forms relaxed in r²SCAN. The orientation and termination were chosen, and the interface was kept sharp."}, "in_the_perfect_crystal": [{"defect": "P on a site", "searched": {"PET-MAD": {"starts": 5, "forms": 1}, "r²SCAN": {"forms": 1}}, "forms": [{"form": "A", "P": {"neighbours_A": {"Ir": [2.43, 2.43, 2.43, 2.44]}, "next_atom_beyond_those_A": 2.73, "Voronoi_volume_A3": 14.0, "from_the_nearest_Ir_site_A": 0.44, "Bader_charge_e": 0.17}, "over_the_lowest_form_eV": {"r²SCAN": 0.0}}], "lowest_form_over_the_lowest_state_of_P_here_eV": {"r²SCAN": 0.0, "PBEsol": 0.0, "RPBE": 0.0}}, {"defect": "P in place of Ir, with one Ir vacancy", "searched": {"PET-MAD": {"starts": 20, "forms": 5, "paths": 14}, "r²SCAN": {"forms": 1, "paths": 1}}, "forms": [{"form": "A", "P": {"neighbours_A": {"Ir": [2.29, 2.29, 2.29, 2.29]}, "next_atom_beyond_those_A": 3.05, "Voronoi_volume_A3": 16.6, "from_the_nearest_Ir_site_A": 1.36, "Bader_charge_e": 0.39}, "emptiest_Ir_site_before_it_was_emptied": {"neighbours_A": {"Ir": [2.72, 2.72, 2.72, 2.72, 2.72, 2.72, 2.72, 2.72, 2.72, 2.72, 2.72, 2.72]}, "next_atom_beyond_those_A": 3.84, "Voronoi_volume_A3": 14.2}, "nearest_atom_to_that_site_now_A": 1.36, "P_to_that_A": 1.36, "over_the_lowest_form_eV": {"r²SCAN": 0.0}}], "lowest_form_over_the_lowest_state_of_P_here_eV": {"r²SCAN": 0.58, "PBEsol": 1.0, "RPBE": 0.66}, "main_hops": [{"hop": 1, "between_forms": ["A", "A"], "atoms_that_move_A": [["Ir", 2.6], ["P", 1.36]], "P_at_the_top": {"neighbours_A": {"Ir": [2.22, 2.35, 2.35, 2.35, 2.35]}, "next_atom_beyond_those_A": 2.78, "Voronoi_volume_A3": 12.6, "Bader_charge_e": 0.3}, "top_over_its_two_ends_eV": {"r²SCAN": [1.55, 1.55]}, "top_over_the_lowest_form_eV": {"r²SCAN": 1.55}}], "lowest_route_in_any_direction": {"hops_in_a_repeat": 2, "repeat_A": 2.72, "highest_hop": 1, "migration_barrier_eV": {"r²SCAN": 1.55, "PBEsol": 1.59, "RPBE": 1.4}}}, {"defect": "P as an interstitial, or on a site beside an interstitial Ir atom", "not_calculated": "The learned potential put this defect's forms, and any routes that it found, over 1 eV above another's."}], "at_the_interface": [{"defect": "P on a site", "searched": {"PET-MAD": {"starts": 45, "forms": 29}, "r²SCAN": {"forms": 3}}, "forms": [{"form": "A", "P": {"height_A": -0.75, "neighbours_A": {"N": [1.66]}, "next_atom_beyond_those_A": 2.22, "Voronoi_volume_A3": 14.5, "from_the_nearest_Ir_site_A": 0.89, "Bader_charge_e": 1.19}, "over_the_lowest_form_eV": {"r²SCAN": 0.0}}], "lowest_form_over_the_lowest_state_of_P_here_eV": {"r²SCAN": 0.01, "RPBE": 0.0}}, {"defect": "P in place of Ir, with one Ir vacancy", "searched": {"PET-MAD": {"starts": 292, "forms": 475, "paths": 455}, "r²SCAN": {"forms": 33, "paths": 23, "further_tops_looked_at": 24}}, "forms": [{"form": "A", "P": {"height_A": -0.75, "neighbours_A": {"N": [1.66]}, "next_atom_beyond_those_A": 2.22, "Voronoi_volume_A3": 14.4, "from_the_nearest_Ir_site_A": 0.96, "Bader_charge_e": 1.2}, "emptiest_Ir_site_before_it_was_emptied": {"height_A": -0.94, "neighbours_A": {"N": [2.04]}, "next_atom_beyond_those_A": 2.52, "Voronoi_volume_A3": 15.8}, "nearest_atom_to_that_site_now_A": 2.21, "P_to_that_A": 2.76, "over_the_lowest_form_eV": {"r²SCAN": 0.0}}, {"form": "B", "P": {"height_A": -0.75, "neighbours_A": {"N": [1.66]}, "next_atom_beyond_those_A": 2.21, "Voronoi_volume_A3": 14.8, "from_the_nearest_Ir_site_A": 0.89, "Bader_charge_e": 1.19}, "emptiest_Ir_site_before_it_was_emptied": {"height_A": -0.93, "neighbours_A": {"N": [2.02]}, "next_atom_beyond_those_A": 2.57, "Voronoi_volume_A3": 14.9}, "nearest_atom_to_that_site_now_A": 2.12, "P_to_that_A": 3.66, "over_the_lowest_form_eV": {"r²SCAN": 0.51}}, {"form": "C", "P": {"height_A": -0.82, "neighbours_A": {"N": [1.72]}, "next_atom_beyond_those_A": 2.3, "Voronoi_volume_A3": 14.6, "from_the_nearest_Ir_site_A": 0.48, "Bader_charge_e": 1.03}, "emptiest_Ir_site_before_it_was_emptied": {"height_A": -0.94, "neighbours_A": {"N": [1.98]}, "next_atom_beyond_those_A": 2.57, "Voronoi_volume_A3": 15.8}, "nearest_atom_to_that_site_now_A": 2.06, "P_to_that_A": 2.32, "host_atoms_well_off_their_sites": 1, "over_the_lowest_form_eV": {"r²SCAN": 0.86}}, {"form": "D", "P": {"height_A": -0.77, "neighbours_A": {"N": [1.69]}, "next_atom_beyond_those_A": 2.28, "Voronoi_volume_A3": 14.3, "from_the_nearest_Ir_site_A": 0.42, "Bader_charge_e": 1.1}, "emptiest_Ir_site_before_it_was_emptied": {"height_A": -0.93, "neighbours_A": {"N": [2.02]}, "next_atom_beyond_those_A": 2.6, "Voronoi_volume_A3": 14.0}, "nearest_atom_to_that_site_now_A": 2.01, "P_to_that_A": 2.98, "over_the_lowest_form_eV": {"r²SCAN": 1.13}}, {"form": "E", "P": {"height_A": -0.79, "neighbours_A": {"N": [1.71]}, "next_atom_beyond_those_A": 2.27, "Voronoi_volume_A3": 13.5, "from_the_nearest_Ir_site_A": 0.57, "Bader_charge_e": 1.03}, "emptiest_Ir_site_before_it_was_emptied": {"height_A": -0.94, "neighbours_A": {"N": [1.99]}, "next_atom_beyond_those_A": 2.66, "Voronoi_volume_A3": 13.6}, "nearest_atom_to_that_site_now_A": 1.85, "P_to_that_A": 2.75, "host_atoms_well_off_their_sites": 1, "over_the_lowest_form_eV": {"r²SCAN": 1.15}}], "lowest_form_over_the_lowest_state_of_P_here_eV": {"r²SCAN": 0.62, "RPBE": 0.38}, "main_hops": [{"hop": 1, "between_forms": ["C", "B"], "atoms_that_move_A": [["P", 3.19], ["Ir", 1.36]], "P_at_the_top": {"height_A": -1.06, "neighbours_A": {"Ir": [2.18, 2.26], "N": [2.3]}, "next_atom_beyond_those_A": 2.83, "Voronoi_volume_A3": 18.1, "Bader_charge_e": 0.52}, "top_over_its_two_ends_eV": {"r²SCAN": [1.25, 1.59]}, "top_over_the_lowest_form_eV": {"r²SCAN": 2.11}}, {"hop": 2, "between_forms": ["one that isn't listed", "one that isn't listed"], "atoms_that_move_A": [["Ir", 1.4], ["Ir", 1.3]], "Ir_at_the_top": {"height_A": -0.77, "neighbours_A": {"N": [2.14, 2.22]}, "next_atom_beyond_those_A": 2.52, "Voronoi_volume_A3": 16.8, "Bader_charge_e": 0.41}, "top_over_the_lowest_form_eV": {"r²SCAN": 2.21}}, {"hop": 3, "between_forms": ["E", "D"], "atoms_that_move_A": [["Ir", 2.84]], "Ir_at_the_top": {"height_A": -0.83, "neighbours_A": {"N": [2.01]}, "next_atom_beyond_those_A": 2.53, "Voronoi_volume_A3": 14.9, "Bader_charge_e": 0.31}, "top_over_its_two_ends_eV": {"r²SCAN": [1.13, 1.15]}, "top_over_the_lowest_form_eV": {"r²SCAN": 2.28}}], "lowest_route_along_[-101]": {"hops_in_a_repeat": 31, "repeat_A": {"[-101]": 5.44, "[1-21]": 9.42}, "highest_hop": 3, "migration_barrier_eV": {"r²SCAN": 2.28, "PBEsol": 2.01, "RPBE": 2.2}}, "lowest_route_along_[1-21]": {"hops_in_a_repeat": 31, "repeat_A": {"[-101]": 5.44, "[1-21]": 9.42}, "highest_hop": 3, "migration_barrier_eV": {"r²SCAN": 2.28, "PBEsol": 2.01, "RPBE": 2.2}}}, {"defect": "P as an interstitial, or on a site beside an interstitial Ir atom", "searched": {"PET-MAD": {"starts": 338, "forms": 202, "paths": 656}, "r²SCAN": {"forms": 22, "paths": 13, "further_tops_looked_at": 20}}, "forms": [{"form": "A", "P": {"height_A": -1.36, "neighbours_A": {"Ir": [2.31, 2.35, 2.36, 2.37, 2.46, 2.46]}, "next_atom_beyond_those_A": 2.84, "Voronoi_volume_A3": 13.2, "from_the_nearest_Ir_site_A": 2.29, "Bader_charge_e": 0.29}, "host_atoms_well_off_their_sites": 1, "over_the_lowest_form_eV": {"r²SCAN": 0.0}}, {"form": "B", "P": {"height_A": -1.37, "neighbours_A": {"Ir": [2.32, 2.35, 2.36, 2.4, 2.4, 2.44]}, "next_atom_beyond_those_A": 2.93, "Voronoi_volume_A3": 12.7, "from_the_nearest_Ir_site_A": 2.32, "Bader_charge_e": 0.3}, "over_the_lowest_form_eV": {"r²SCAN": 0.07}}, {"form": "C", "P": {"height_A": -1.34, "neighbours_A": {"Ir": [2.32, 2.32, 2.38, 2.41, 2.42, 2.63], "N": [2.71]}, "next_atom_beyond_those_A": 3.02, "Voronoi_volume_A3": 14.1, "from_the_nearest_Ir_site_A": 0.72, "Bader_charge_e": 0.28}, "Ir_atom_farthest_off_a_site": {"height_A": -0.91, "neighbours_A": {"N": [2.02], "P": [2.41], "Ir": [2.6, 2.71, 2.75]}, "next_atom_beyond_those_A": 2.78, "Voronoi_volume_A3": 15.2, "from_the_nearest_Ir_site_A": 1.88}, "P_to_that_A": 2.41, "host_atoms_well_off_their_sites": 3, "over_the_lowest_form_eV": {"r²SCAN": 0.68}}, {"form": "D", "P": {"height_A": -1.44, "neighbours_A": {"Ir": [2.31, 2.32, 2.35, 2.36, 2.38, 2.58]}, "next_atom_beyond_those_A": 2.87, "Voronoi_volume_A3": 13.1, "from_the_nearest_Ir_site_A": 0.65, "Bader_charge_e": 0.3}, "Ir_atom_farthest_off_a_site": {"height_A": -0.82, "neighbours_A": {"N": [2.02], "P": [2.31]}, "next_atom_beyond_those_A": 2.66, "Voronoi_volume_A3": 14.0, "from_the_nearest_Ir_site_A": 1.83}, "P_to_that_A": 2.31, "host_atoms_well_off_their_sites": 2, "over_the_lowest_form_eV": {"r²SCAN": 0.74}}, {"form": "E", "P": {"height_A": -1.39, "neighbours_A": {"Ir": [2.37, 2.37, 2.42, 2.44, 2.47, 2.54]}, "next_atom_beyond_those_A": 2.87, "Voronoi_volume_A3": 15.2, "from_the_nearest_Ir_site_A": 1.68, "Bader_charge_e": 0.26}, "Ir_atom_farthest_off_a_site": {"height_A": -0.88, "neighbours_A": {"N": [2.0]}, "next_atom_beyond_those_A": 2.58, "Voronoi_volume_A3": 14.4, "from_the_nearest_Ir_site_A": 1.69}, "P_to_that_A": 5.15, "host_atoms_well_off_their_sites": 2, "over_the_lowest_form_eV": {"r²SCAN": 1.16}}, {"form": "F", "P": {"height_A": -1.35, "neighbours_A": {"Ir": [2.26, 2.28, 2.29, 2.36, 2.4]}, "next_atom_beyond_those_A": 2.75, "Voronoi_volume_A3": 14.3, "from_the_nearest_Ir_site_A": 1.79, "Bader_charge_e": 0.35}, "Ir_atom_farthest_off_a_site": {"height_A": -0.9, "neighbours_A": {"N": [2.03]}, "next_atom_beyond_those_A": 2.59, "Voronoi_volume_A3": 14.1, "from_the_nearest_Ir_site_A": 1.86}, "P_to_that_A": 4.87, "host_atoms_well_off_their_sites": 3, "over_the_lowest_form_eV": {"r²SCAN": 1.23}}], "lowest_form_over_the_lowest_state_of_P_here_eV": {"r²SCAN": 0.0, "PBEsol": 0.0, "RPBE": 0.07}, "main_hops": [{"hop": 1, "between_forms": ["one that isn't listed", "E"], "atoms_that_move_A": [["P", 1.59], ["Ir", 1.57]], "P_at_the_top": {"height_A": -1.36, "neighbours_A": {"Ir": [2.31, 2.32, 2.36, 2.39, 2.46, 2.67], "N": [2.87, 2.89, 2.96]}, "next_atom_beyond_those_A": 3.38, "Voronoi_volume_A3": 14.6, "Bader_charge_e": 0.33}, "top_over_the_lowest_form_eV": {"r²SCAN": 1.4}}, {"hop": 2, "between_forms": ["D", "C"], "atoms_that_move_A": [["P", 2.4], ["Ir", 1.65]], "P_at_the_top": {"height_A": -1.35, "neighbours_A": {"Ir": [2.21, 2.21, 2.23, 2.23]}, "next_atom_beyond_those_A": 2.58, "Voronoi_volume_A3": 13.1, "Bader_charge_e": 0.5}, "top_over_its_two_ends_eV": {"r²SCAN": [0.71, 0.77]}, "top_over_the_lowest_form_eV": {"r²SCAN": 1.45}}, {"hop": 3, "between_forms": ["F", "E"], "atoms_that_move_A": [["Ir", 1.62]], "Ir_at_the_top": {"height_A": -0.96, "neighbours_A": {"N": [1.96], "P": [2.34], "Ir": [2.5, 2.54]}, "next_atom_beyond_those_A": 2.87, "Voronoi_volume_A3": 16.1, "Bader_charge_e": 0.22}, "top_over_its_two_ends_eV": {"r²SCAN": [0.26, 0.33]}, "top_over_the_lowest_form_eV": {"r²SCAN": 1.49}}], "lowest_route_along_[-101]": {"hops_in_a_repeat": 12, "repeat_A": {"[-101]": 5.44, "[1-21]": 9.42}, "highest_hop": 3, "migration_barrier_eV": {"r²SCAN": 1.49, "PBEsol": 1.55, "RPBE": 1.37}}, "lowest_route_along_[1-21]": {"hops_in_a_repeat": 12, "repeat_A": {"[-101]": 5.44, "[1-21]": 9.42}, "highest_hop": 3, "migration_barrier_eV": {"r²SCAN": 1.49, "PBEsol": 1.55, "RPBE": 1.37}}}], "result": {"in the perfect crystal": {"carried_in_r²SCAN_by": "P in place of Ir, with one Ir vacancy", "activation_energy_eV": {"r²SCAN": 2.13, "PBEsol": 2.59, "RPBE": 2.06}}, "along [-101]": {"carried_in_r²SCAN_by": "P as an interstitial, or on a site beside an interstitial Ir atom", "activation_energy_eV": {"r²SCAN": 1.49, "PBEsol": 1.55, "RPBE": 1.45}}, "along [1-21]": {"carried_in_r²SCAN_by": "P as an interstitial, or on a site beside an interstitial Ir atom", "activation_energy_eV": {"r²SCAN": 1.49, "PBEsol": 1.55, "RPBE": 1.45}}, "segregation_energy_eV_negative_if_bound": {"r²SCAN": -2.65, "PBEsol": -2.58, "RPBE": -2.44}, "easiest_top_over_the_lowest_state_in_the_perfect_crystal_eV": {"r²SCAN": -1.16, "RPBE": -1.0}, "easiest_direction_less_the_perfect_crystal_eV": {"r²SCAN": -0.64, "RPBE": -0.61}, "with_the_segregation_energy_counted": {"about": "That difference plus the segregation energy is the change in the activation energy of the flux of P, while it's dilute and in equilibrium with the perfect crystal. A strongly bound one soon fills its sites, and then gains less.", "easiest_direction_less_the_perfect_crystal_eV": {"r²SCAN": -3.29, "PBEsol": -3.62, "RPBE": -3.06}, "agreement": "The methods agree on the sign. In r²SCAN, PBEsol and RPBE that flux has a lower activation energy along the interface. They span 0.56 eV, or 15% of the largest."}, "log10_rates": {"about": "The common logarithm of (kT/h) exp(−E/kT), per second, with that activation energy as E. The prefactor is assumed, and entropies and correlation are left out, so it may be off by a few powers of ten.", "at_100_C": {"easiest direction": {"r²SCAN": -7.2, "PBEsol": -8.0, "RPBE": -6.7, "spread": 1.3}, "perfect crystal": {"r²SCAN": -15.9, "PBEsol": -22.1, "RPBE": -14.9, "spread": 7.2}}, "at_400_C": {"easiest direction": {"r²SCAN": 2.0, "PBEsol": 1.5, "RPBE": 2.3, "spread": 0.8}, "perfect crystal": {"r²SCAN": -2.8, "PBEsol": -6.2, "RPBE": -2.3, "spread": 3.9}}}}, "structures": {"of": "P as an interstitial, or on a site beside an interstitial Ir atom, at the interface, relaxed in r²SCAN", "cell_A": [[10.8748, 0.0, 0.0], [-5.4374, 9.4178, 0.0], [0.0246, 1.0838, 21.7513]], "interface_at_z_A": 10.88, "symbols": "Ti Ti Ti Ti Ti Ti Ti Ti Ti Ti Ti Ti Ti N N N N N N N N N N N N N Ir Ir Ir Ir Ir Ir Ir Ir Ir Ir Ir Ir Ir Ir Ir Ir N N N N N N N N N N N N N Ti Ti Ti Ti Ti Ti Ti Ti Ti Ti Ti Ti Ti N N N N N N N N N N N N N Ti Ti Ti Ti Ti Ti Ti Ti Ti Ti Ti Ti Ti N N N N N N N N N N N N N Ir Ir Ir Ir Ir Ir Ir Ir Ir Ir Ir Ir Ir Ir Ir Ir Ir Ir Ir Ir Ir Ir Ir Ir Ir Ir Ir Ir Ir Ir Ir Ir Ir Ir Ir Ir Ir Ir Ir Ir Ir Ir Ir Ir Ir Ir Ir Ir Ir Ir Ir Ir Ir Ir Ir Ir Ir Ir Ir Ir Ir Ir Ir Ir Ir Ir Ir Ir Ir Ir Ir Ir Ir Ir Ir Ir Ir P", "lowest_form_A": [[-1.74, 6.81, 17.89], [-3.87, 8.96, 17.81], [6.26, 5.95, 17.87], [-0.41, 1.74, 17.83], [4.16, 8.18, 17.8], [3.39, 5.27, 17.8], [8.43, 3.88, 17.87], [7.55, 0.94, 17.8], [1.25, 7.51, 17.8], [0.48, 4.67, 17.81], [5.47, 3.04, 17.79], [-0.9, 9.64, 17.83], [2.5, 2.42, 17.76], [-3.46, 7.29, 18.78], [5.38, 9.48, 18.75], [4.62, 6.47, 18.8], [8.8, 2.2, 18.81], [2.51, 8.69, 18.97], [1.76, 5.81, 18.75], [6.7, 4.22, 18.77], [5.82, 1.37, 18.75], [-0.46, 7.97, 18.8], [-1.16, 5.14, 18.77], [3.79, 3.55, 18.68], [-2.59, 10.16, 18.69], [0.88, 2.96, 18.69], [5.29, 10.16, 20.67], [9.23, 3.09, 20.64], [7.95, 5.56, 20.82], [6.76, 7.88, 20.67], [-2.85, 10.26, 20.67], [1.11, 3.15, 20.68], [-0.32, 5.43, 20.66], [-1.41, 7.91, 20.64], [-0.14, 10.37, 20.66], [3.84, 3.27, 20.67], [2.39, 5.57, 20.67], [1.18, 7.92, 20.71], [2.51, 10.25, 20.71], [6.53, 3.37, 20.66], [5.17, 5.69, 20.64], [3.86, 7.93, 20.71], [8.75, 2.12, 11.89], [6.65, 4.35, 11.79], [5.88, 1.37, 11.78], [4.57, 6.49, 11.77], [3.67, 3.52, 11.76], [2.93, 0.64, 11.86], [2.53, 8.64, 11.86], [1.59, 5.7, 11.9], [0.75, 2.85, 11.85], [5.41, 9.38, 11.84], [-0.41, 7.9, 11.91], [-1.32, 5.06, 11.92], [-3.37, 7.24, 11.86], [-0.91, 3.34, 12.79], [7.87, 5.55, 12.79], [7.08, 2.65, 12.7], [5.8, 7.68, 12.77], [4.93, 4.76, 12.64], [4.21, 1.85, 12.68], [3.76, 9.86, 12.9], [2.88, 6.93, 12.73], [2.02, 4.0, 12.78], [1.24, 1.13, 12.76], [0.87, 9.12, 12.79], [-0.04, 6.21, 12.82], [-2.08, 8.39, 12.8], [8.33, 3.84, 14.13], [6.25, 6.01, 14.1], [5.42, 3.1, 14.06], [4.17, 8.16, 14.1], [3.34, 5.27, 14.08], [2.49, 2.38, 14.1], [7.51, 0.93, 14.11], [1.25, 7.45, 14.13], [0.39, 4.56, 14.14], [-0.44, 1.67, 14.12], [-0.85, 9.62, 14.1], [-1.7, 6.74, 14.15], [-3.79, 8.9, 14.12], [-1.28, 5.06, 15.34], [-3.37, 7.24, 15.33], [6.67, 4.32, 15.3], [5.4, 9.41, 15.32], [4.6, 6.52, 15.29], [3.77, 3.6, 15.25], [8.73, 2.14, 15.32], [2.51, 8.65, 15.32], [1.7, 5.78, 15.3], [0.78, 2.87, 15.29], [5.86, 1.38, 15.28], [-0.42, 7.94, 15.34], [-2.52, 10.13, 15.27], [7.93, 5.54, 16.53], [5.83, 7.71, 16.5], [5.01, 4.8, 16.47], [3.75, 9.88, 16.52], [2.92, 6.98, 16.51], [2.1, 4.09, 16.45], [7.1, 2.62, 16.49], [0.83, 9.15, 16.51], [0.01, 6.27, 16.5], [-0.86, 3.37, 16.5], [4.17, 1.9, 16.44], [-2.11, 8.43, 16.49], [1.23, 1.2, 16.46], [-4.25, 8.41, 1.1], [-0.22, 1.32, 1.11], [-1.59, 3.66, 1.14], [-2.88, 6.08, 1.15], [-1.55, 8.43, 1.11], [2.5, 1.35, 1.09], [1.12, 3.67, 1.1], [-0.19, 6.04, 1.11], [1.13, 8.42, 1.13], [5.19, 1.39, 1.1], [3.84, 3.72, 1.11], [2.49, 6.04, 1.13], [3.88, 8.4, 1.13], [7.9, 1.33, 1.1], [6.54, 3.73, 1.14], [5.23, 6.09, 1.1], [-2.92, 7.64, 3.33], [1.14, 0.58, 3.32], [-0.22, 2.93, 3.32], [-1.57, 5.28, 3.36], [-0.21, 7.65, 3.33], [3.85, 0.59, 3.34], [2.5, 2.94, 3.32], [1.15, 5.29, 3.33], [2.51, 7.64, 3.31], [6.58, 0.57, 3.32], [5.22, 2.94, 3.35], [3.88, 5.29, 3.31], [5.24, 7.64, 3.31], [9.3, 0.57, 3.3], [7.94, 2.92, 3.33], [6.6, 5.29, 3.32], [-1.56, 6.86, 5.56], [-2.94, 9.22, 5.56], [1.17, 2.18, 5.52], [-0.19, 4.51, 5.55], [1.15, 6.87, 5.55], [-0.23, 9.22, 5.54], [3.85, 2.17, 5.55], [2.53, 4.54, 5.54], [3.88, 6.85, 5.5], [2.48, 9.22, 5.51], [6.56, 2.15, 5.53], [5.25, 4.51, 5.55], [6.6, 6.86, 5.55], [5.23, 9.22, 5.52], [9.31, 2.15, 5.53], [7.97, 4.5, 5.57], [-0.19, 6.09, 7.78], [-1.62, 8.46, 7.78], [2.49, 1.43, 7.77], [1.24, 3.79, 7.77], [2.57, 6.15, 7.76], [1.1, 8.47, 7.76], [5.16, 1.41, 7.76], [3.94, 3.78, 7.75], [5.29, 6.09, 7.76], [3.87, 8.43, 7.67], [7.9, 1.38, 7.7], [6.61, 3.68, 7.77], [-2.91, 6.04, 7.78], [-4.3, 8.43, 7.76], [-0.16, 1.38, 7.71], [-1.52, 3.7, 7.77], [1.31, 5.46, 9.94], [-0.29, 7.72, 9.94], [3.57, 0.61, 9.96], [2.86, 3.2, 9.96], [2.51, 8.0, 9.94], [6.32, 0.77, 9.93], [6.66, 5.07, 9.92], [4.05, 5.72, 9.99], [8.32, 2.58, 9.98], [-1.48, 5.2, 9.94], [-3.02, 7.56, 9.92], [0.14, 2.97, 9.96], [-4.76, 9.75, 10.01], [-7.01, 9.89, 9.51]], "top_of_the_easiest_route_A": [[-1.74, 6.81, 17.89], [-3.87, 8.96, 17.81], [6.26, 5.95, 17.87], [-0.41, 1.74, 17.83], [4.16, 8.18, 17.8], [3.39, 5.27, 17.8], [8.43, 3.88, 17.87], [7.55, 0.94, 17.8], [1.25, 7.51, 17.8], [0.48, 4.67, 17.81], [5.47, 3.04, 17.79], [-0.9, 9.64, 17.83], [2.5, 2.42, 17.76], [-3.46, 7.29, 18.78], [5.38, 9.48, 18.75], [4.62, 6.47, 18.8], [8.8, 2.2, 18.81], [2.51, 8.69, 18.97], [1.76, 5.81, 18.75], [6.7, 4.22, 18.77], [5.82, 1.37, 18.75], [-0.46, 7.97, 18.8], [-1.16, 5.14, 18.77], [3.79, 3.55, 18.68], [-2.59, 10.16, 18.69], [0.88, 2.96, 18.69], [5.29, 10.16, 20.67], [9.23, 3.09, 20.64], [7.95, 5.56, 20.82], [6.76, 7.88, 20.67], [-2.85, 10.26, 20.67], [1.11, 3.15, 20.68], [-0.32, 5.43, 20.66], [-1.41, 7.91, 20.64], [-0.14, 10.37, 20.66], [3.84, 3.27, 20.67], [2.39, 5.57, 20.67], [1.18, 7.92, 20.71], [2.51, 10.25, 20.71], [6.53, 3.37, 20.66], [5.17, 5.69, 20.64], [3.86, 7.93, 20.71], [8.78, 2.09, 11.79], [6.68, 4.25, 11.87], [5.91, 1.35, 11.83], [4.65, 6.41, 11.86], [3.78, 3.58, 11.86], [2.98, 0.63, 11.86], [2.52, 8.6, 11.9], [1.65, 5.71, 11.87], [0.81, 2.83, 11.84], [5.48, 9.36, 11.81], [-0.4, 7.89, 11.92], [-1.27, 5.02, 11.89], [-3.32, 7.2, 11.84], [-0.84, 3.29, 12.78], [7.93, 5.5, 12.74], [7.13, 2.58, 12.84], [5.88, 7.68, 12.74], [5.04, 4.75, 12.88], [4.24, 1.85, 12.69], [3.79, 9.84, 12.77], [2.96, 6.9, 12.73], [2.1, 4.02, 12.74], [1.29, 1.13, 12.76], [0.87, 9.1, 12.8], [-0.0, 6.18, 12.81], [-2.06, 8.37, 12.82], [8.38, 3.81, 14.12], [6.3, 5.98, 14.12], [5.44, 3.06, 14.12], [4.2, 8.16, 14.1], [3.35, 5.27, 14.11], [2.51, 2.37, 14.1], [7.55, 0.9, 14.12], [1.27, 7.43, 14.14], [0.41, 4.55, 14.13], [-0.42, 1.65, 14.1], [-0.83, 9.6, 14.12], [-1.67, 6.71, 14.15], [-3.76, 8.89, 14.11], [-1.27, 5.04, 15.32], [-3.37, 7.2, 15.32], [6.72, 4.29, 15.34], [5.42, 9.4, 15.29], [4.62, 6.5, 15.32], [3.78, 3.58, 15.28], [8.77, 2.12, 15.32], [2.53, 8.64, 15.31], [1.72, 5.76, 15.3], [0.81, 2.87, 15.28], [5.86, 1.38, 15.29], [-0.4, 7.91, 15.34], [-2.51, 10.1, 15.28], [7.95, 5.53, 16.54], [5.84, 7.7, 16.5], [5.03, 4.79, 16.49], [3.76, 9.87, 16.51], [2.94, 6.98, 16.51], [2.11, 4.08, 16.45], [7.12, 2.61, 16.5], [0.85, 9.14, 16.51], [0.02, 6.27, 16.5], [-0.84, 3.36, 16.49], [4.18, 1.88, 16.46], [-2.1, 8.42, 16.49], [1.24, 1.19, 16.45], [-4.26, 8.42, 1.1], [-0.24, 1.33, 1.11], [-1.6, 3.67, 1.14], [-2.89, 6.09, 1.14], [-1.56, 8.44, 1.1], [2.49, 1.36, 1.1], [1.1, 3.68, 1.1], [-0.2, 6.05, 1.1], [1.12, 8.43, 1.13], [5.19, 1.39, 1.1], [3.82, 3.73, 1.1], [2.47, 6.06, 1.13], [3.86, 8.41, 1.13], [7.88, 1.34, 1.1], [6.52, 3.74, 1.13], [5.22, 6.1, 1.09], [-2.94, 7.66, 3.32], [1.12, 0.6, 3.32], [-0.25, 2.94, 3.32], [-1.58, 5.29, 3.34], [-0.23, 7.66, 3.35], [3.82, 0.6, 3.32], [2.46, 2.96, 3.31], [1.11, 5.31, 3.33], [2.49, 7.67, 3.33], [6.56, 0.59, 3.32], [5.18, 2.95, 3.3], [3.84, 5.33, 3.3], [5.22, 7.66, 3.3], [9.28, 0.59, 3.31], [7.92, 2.94, 3.32], [6.58, 5.3, 3.3], [-1.58, 6.88, 5.55], [-2.97, 9.24, 5.55], [1.11, 2.19, 5.55], [-0.22, 4.53, 5.58], [1.13, 6.9, 5.56], [-0.26, 9.24, 5.52], [3.82, 2.17, 5.5], [2.48, 4.57, 5.51], [3.84, 6.91, 5.54], [2.47, 9.26, 5.56], [6.53, 2.18, 5.5], [5.2, 4.55, 5.45], [6.58, 6.89, 5.5], [5.19, 9.26, 5.55], [9.27, 2.18, 5.55], [7.94, 4.54, 5.53], [-0.21, 6.13, 7.79], [-1.64, 8.48, 7.78], [2.44, 1.45, 7.76], [1.21, 3.83, 7.78], [2.54, 6.2, 7.8], [1.07, 8.52, 7.77], [5.12, 1.4, 7.71], [3.85, 3.76, 7.62], [5.29, 6.1, 7.62], [3.87, 8.48, 7.8], [7.84, 1.43, 7.73], [6.57, 3.75, 7.63], [-2.92, 6.08, 7.77], [-4.31, 8.44, 7.74], [-0.26, 1.42, 7.78], [-1.59, 3.74, 7.78], [1.25, 5.46, 9.94], [-0.31, 7.79, 9.94], [3.53, 0.64, 9.95], [3.06, 3.3, 10.01], [2.4, 8.12, 9.99], [6.31, 0.88, 9.92], [7.16, 3.48, 10.12], [4.44, 6.62, 9.92], [-4.73, 9.74, 9.97], [9.05, 1.24, 10.0], [-1.51, 5.22, 9.93], [-3.04, 7.58, 9.9], [0.16, 2.95, 9.96], [5.1, 4.42, 9.49]]}, "run_times": ["search for forms and paths on the learned potential PET-MAD, 25 runs (107 to 185 atoms): 2 to 2,975 s each on 8 vCPUs (AMD EPYC, Intel Xeon).", "search for forms and paths on the learned potential PET-MAD, 2 runs (183 to 185 atoms): 8,674 to 9,236 s each on 16 vCPUs (AMD EPYC, Intel Xeon).", "force constants on the learned potential PET-MAD, from which DFT's optimiser starts, 26 runs (183 to 185 atoms): 71 to 392 s each on 8 vCPUs (AMD EPYC, Intel Xeon).", "r²SCAN relaxations of forms, paths and saddles in the DFT code, 34 runs (183 to 185 atoms): 21 to 258 s each on one H100.", "r²SCAN single point, with a search for lower electronic states, in the DFT code, 19 runs (108 to 185 atoms): 42 to 74 s each on one H100.", "PBEsol stresses of the perfect crystal, for its lattice, in the DFT code (1 atoms): 5 s on 16 vCPUs (AMD EPYC).", "PBEsol single point, with a search for lower electronic states, in the DFT code, 9 runs (107 to 185 atoms): 23 to 41 s each on one H100.", "RPBE stresses of the perfect crystal, for its lattice, in the DFT code (1 atoms): 5 s on 16 vCPUs (AMD EPYC).", "RPBE single point, with a search for lower electronic states, in the DFT code, 9 runs (107 to 185 atoms): 22 to 48 s each on one H100.", "r²SCAN single point, with a search for lower electronic states, in the DFT code, 2 runs (108 to 184 atoms): 49 to 69 s each on one H200.", "PBEsol single point, with a search for lower electronic states, in the DFT code, 2 runs (108 to 184 atoms): 20 to 37 s each on one H200.", "RPBE single point, with a search for lower electronic states, in the DFT code, 2 runs (108 to 184 atoms): 27 to 37 s each on one H200.", "r²SCAN relaxations of forms, paths and saddles in the DFT code, 3 runs (107 to 108 atoms): 422 to 1,919 s each on 8 vCPUs (Intel Xeon).", "r²SCAN single point, with a search for lower electronic states, in the DFT code, 2 runs (107 atoms): 363 to 620 s each on 16 vCPUs (AMD EPYC)."]}